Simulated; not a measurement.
{"formula": "SrRh2(P2O7)2", "space_group": "P-1", "property": "orbital make-up of the electronic states", "method": {"name": "r²SCAN, with Löwdin's projections of the states", "program": "our DFT code", "known_error": "In our tests on 61 crystals, our DFT code and VASP agreed within 0.05 eV on a centre and 1 point on a share nine times in ten, but another choice of orbitals often changes a share by 10 to 60% of itself, and typically moves a centre by 0.1 eV, or by 0.3 for an early metal's d and 0.7 for a metal's p."}, "notes": ["Our DFT code projects the states on free atoms' orbitals, made orthogonal by Löwdin's method, and our own script averages over energy, so counts and shares are approximate.", "A shell's centre is the mean energy of the middle 80% of its filled states, over all its element's atoms, and its marks are the means around their 10% and 90% points. Its count includes its share of the bonds, so a formally empty shell has one too.", "Energies are from the valence-band top, and states are counted down to −12 eV. A shell may have gaps between its marks, so its centre is a mean and needn't be a level. Weight in a distant band can pull a mark far out, and the centre too.", "The shares of the highest filled and the lowest empty state are means over any states that are degenerate with them. Those within 0.3 eV can differ, since a flatter band nearby can outweigh that state.", "The rest of the states lies in shells that aren't named, such as most elements' outer s, or in no orbital, as between the atoms. Most metals' empty p shells aren't projected on, so their neighbours' counts and shares take in part of that weight.", "The empty d shell of Sr is projected on for the shares, and not for the counts.", "The d shell of Sr is wide enough to take in part of the neighbours' states, so its weight in the filled states can be too high.", "The remaining notes are on the crystal's structure and ground state.", "In our tests on compounds of Rh, Ir, Pd, Pt or Au with oxygen or a halogen, the gap in r²SCAN was typically 30 to 50% narrower than HSE06's, which may itself be too wide."], "caution": "Some of these results are doubtful; see the notes after them.", "structure": {"cell": {"a": 4.785, "b": 7.136, "c": 7.758, "alpha": 91.18, "beta": 91.66, "gamma": 107.78}, "sites": [["Sr", "1a", 0, 0, 0], ["Rh", "1b", 0, 0, 0.5], ["Rh", "1e", 0.5, 0.5, 0], ["P", "2i", 0.0507, 0.6309, 0.7617], ["P", "2i", 0.3784, 0.7593, 0.3073], ["O", "2i", 0.0892, 0.3522, 0.0646], ["O", "2i", 0.1043, 0.8272, 0.677], ["O", "2i", 0.1759, 0.8901, 0.2968], ["O", "2i", 0.1789, 0.5404, 0.3488], ["O", "2i", 0.3377, 0.5852, 0.7839], ["O", "2i", 0.3969, 0.1974, 0.5471], ["O", "2i", 0.4986, 0.758, 0.124]], "relaxed_in": "r²SCAN", "starting_structure": "a guess, made by putting other elements into another crystal's structure, and relaxing or resizing it with learned potentials"}, "values": {"filled_shells": {"Rh 4d": {"electrons_per_atom": 7.2, "centre_eV": -2.2, "lower_mark_eV": -6.9, "upper_mark_eV": -0.3}, "P 3p": {"electrons_per_atom": 1.1, "centre_eV": -6.94, "lower_mark_eV": -10.4, "upper_mark_eV": -3.4}, "O 2p": {"electrons_per_atom": 5.0, "centre_eV": -4.62, "lower_mark_eV": -8.3, "upper_mark_eV": -2.0}}, "shares_within_0.3_eV_of_the_valence_band_top_percent": {"Rh 4d": 61, "O 2p": 36, "P 3p": 1, "the rest": 2}, "shares_within_0.3_eV_of_the_conduction_band_bottom_percent": {"Rh 4d": 63, "O 2p": 20, "P 3p": 3, "the rest": 13}, "shares_of_the_highest_filled_state_percent": {"Rh 4d": 57, "O 2p": 41, "the rest": 2}, "shares_of_the_lowest_empty_state_percent": {"Rh 4d": 65, "O 2p": 17, "P 3p": 4, "the rest": 13}}, "ground_state": {"method": "r²SCAN", "program": "our DFT code", "energy_above_hull_meV_per_atom": 0, "magnetic_order": "none"}, "notes_on_the_results": {"notes": ["What a shell has below the lowest energy that is counted, as in the 2s bands of N, O and F, is left out, so its count can be short. That limit may run through a band here, so the marks and centres of P 3p may depend on it."]}, "run_times": {"this_property": ["Our DFT code, r²SCAN single point with density of states, 2 runs (21 atoms, 96 k-points, 672-point k-mesh for the density of states): 57 to 79 s each on 16 vCPUs (AMD EPYC).", "Of these, the runs added for the analysis of the shells (methods run: r²SCAN) used 21 vCPU-minutes.", "Of these, the runs added for the analysis of the band edges (methods run: r²SCAN) used 15 vCPU-minutes.", "A calculation may also rest on runs that weren't added for it."]}}